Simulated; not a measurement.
{"series": "On LaCl₃(10-10), one La atom takes one NH₃ after another", "what_changes": "their number", "about": "These values are gathered from the members' own records, and the series may have further members that aren't given here. A pair of members is compared in the methods that have both. The methods disagree on it if two put it in opposite orders, each by more than any stated margin, and it's otherwise too close to tell if one is within that margin. Signs are counted likewise. A percentage is null where the mean size is within the margin. Agreement between methods doesn't show that they're right.", "quantities": [{"quantity": "the energy to take up the last ligand, in eV", "methods_and_checks": ["A model of a step in thermal atomic layer etching. Materials and reagents are varied systematically, so this pair needn't be a known or workable etch. Each value is the energy of its equation's right side less the left, so a large positive one is a very unfavourable step. What isn't in square brackets is a gas. Each gas is the one written molecule, though some would condense or form dimers, as those of Al and Ga do strongly. Plane-wave PAW DFT, with no zero-point terms. Learned potentials proposed the structures, r²SCAN+rVV10 converged them, and any other method is a single point on those. RPBE has no dispersion term, so can put a state that dispersion binds, as it does a large adsorbed molecule, far too high. This sort of step hasn't been checked against measurements on surfaces. With two or more ligands on the atom, one search alone can miss a far lower form. "], "members": [{"member": "1", "note": "[surface] + NH₃ → [La with 1 NH₃].", "r²SCAN+rVV10": -1.23, "HSE06-D3(BJ)": -1.22, "rev-vdW-DF2": -1.13, "RPBE": -0.71, "ωB97M-V": -1.27}, {"member": "2", "note": "[La with 1 NH₃] + NH₃ → [La with 2 NH₃]. By a learned potential, the surface with 2 NH₃ on its La atom is metastable by about 0.5 eV.", "r²SCAN+rVV10": -0.61, "HSE06-D3(BJ)": -0.57, "rev-vdW-DF2": -0.53, "RPBE": -0.19, "ωB97M-V": -0.6}], "agreement": {"margin": 0.03, "all methods but RPBE": {"on_each_member's_sign": {"agree": 2, "disagree": 0}, "on_each_pair's_order": {"agree": 1, "disagree": 0}}, "all methods": {"on_each_member's_sign": {"agree": 2, "disagree": 0}, "on_each_pair's_order": {"agree": 1, "disagree": 0}}, "HSE06-D3(BJ) against r²SCAN+rVV10": {"on_each_member's_sign": {"agree": 2, "disagree": 0}, "on_each_pair's_order": {"agree": 1, "disagree": 0}, "mean_difference": 0.025, "mean_absolute_difference_as_percent_of_the_mean_size": 2.7, "mean_absolute_difference_in_changes_between_members_as_percent_of_their_mean_size": 4.8}, "rev-vdW-DF2 against r²SCAN+rVV10": {"on_each_member's_sign": {"agree": 2, "disagree": 0}, "on_each_pair's_order": {"agree": 1, "disagree": 0}, "mean_difference": 0.09, "mean_absolute_difference_as_percent_of_the_mean_size": 9.8, "mean_absolute_difference_in_changes_between_members_as_percent_of_their_mean_size": 3.2}, "ωB97M-V against r²SCAN+rVV10": {"on_each_member's_sign": {"agree": 2, "disagree": 0}, "on_each_pair's_order": {"agree": 1, "disagree": 0}, "mean_difference": -0.015, "mean_absolute_difference_as_percent_of_the_mean_size": 2.7, "mean_absolute_difference_in_changes_between_members_as_percent_of_their_mean_size": 8.1}, "RPBE against r²SCAN+rVV10": {"on_each_member's_sign": {"agree": 2, "disagree": 0}, "on_each_pair's_order": {"agree": 1, "disagree": 0}, "mean_difference": 0.47, "mean_absolute_difference_as_percent_of_the_mean_size": 51.1, "mean_absolute_difference_in_changes_between_members_as_percent_of_their_mean_size": 16.1}}}, {"quantity": "the energy for the atom to leave with its ligands, in eV", "methods_and_checks": ["A model of a step in thermal atomic layer etching. Materials and reagents are varied systematically, so this pair needn't be a known or workable etch. Each value is the energy of its equation's right side less the left, so a large positive one is a very unfavourable step. What isn't in square brackets is a gas. Each gas is the one written molecule, though some would condense or form dimers, as those of Al and Ga do strongly. Plane-wave PAW DFT, with no zero-point terms. Learned potentials proposed the structures, r²SCAN+rVV10 converged them, and any other method is a single point on those. RPBE has no dispersion term, so can put a state that dispersion binds, as it does a large adsorbed molecule, far too high. This sort of step hasn't been checked against measurements on surfaces. With two or more ligands on the atom, one search alone can miss a far lower form. "], "members": [{"member": "1", "note": "[La with 1 NH₃] → [vacancy] + LaCl₃(NH₃).", "r²SCAN+rVV10": 4.9, "HSE06-D3(BJ)": 5.05, "rev-vdW-DF2": 4.44, "RPBE": 1.95, "ωB97M-V": 5.41}, {"member": "2", "note": "[La with 2 NH₃] → [vacancy] + LaCl₃(NH₃)₂. By a learned potential, the surface with 2 NH₃ on its La atom is metastable by about 0.5 eV.", "r²SCAN+rVV10": 4.47, "HSE06-D3(BJ)": 4.58, "rev-vdW-DF2": 4.01, "RPBE": 1.36, "ωB97M-V": 4.94}], "agreement": {"margin": 0.03, "all methods but RPBE": {"on_each_member's_sign": {"agree": 2, "disagree": 0}, "on_each_pair's_order": {"agree": 1, "disagree": 0}}, "all methods": {"on_each_member's_sign": {"agree": 2, "disagree": 0}, "on_each_pair's_order": {"agree": 1, "disagree": 0}}, "HSE06-D3(BJ) against r²SCAN+rVV10": {"on_each_member's_sign": {"agree": 2, "disagree": 0}, "on_each_pair's_order": {"agree": 1, "disagree": 0}, "mean_difference": 0.13, "mean_absolute_difference_as_percent_of_the_mean_size": 2.8, "mean_absolute_difference_in_changes_between_members_as_percent_of_their_mean_size": 9.3}, "rev-vdW-DF2 against r²SCAN+rVV10": {"on_each_member's_sign": {"agree": 2, "disagree": 0}, "on_each_pair's_order": {"agree": 1, "disagree": 0}, "mean_difference": -0.46, "mean_absolute_difference_as_percent_of_the_mean_size": 9.8, "mean_absolute_difference_in_changes_between_members_as_percent_of_their_mean_size": 0.0}, "ωB97M-V against r²SCAN+rVV10": {"on_each_member's_sign": {"agree": 2, "disagree": 0}, "on_each_pair's_order": {"agree": 1, "disagree": 0}, "mean_difference": 0.49, "mean_absolute_difference_as_percent_of_the_mean_size": 10.5, "mean_absolute_difference_in_changes_between_members_as_percent_of_their_mean_size": 9.3}, "RPBE against r²SCAN+rVV10": {"on_each_member's_sign": {"agree": 2, "disagree": 0}, "on_each_pair's_order": {"agree": 1, "disagree": 0}, "mean_difference": -3.03, "mean_absolute_difference_as_percent_of_the_mean_size": 64.7, "mean_absolute_difference_in_changes_between_members_as_percent_of_their_mean_size": 37.2}}}, {"quantity": "the energy of the whole removal from this site, in eV", "methods_and_checks": ["A model of a step in thermal atomic layer etching. Materials and reagents are varied systematically, so this pair needn't be a known or workable etch. Each value is the energy of its equation's right side less the left, so a large positive one is a very unfavourable step. What isn't in square brackets is a gas. Each gas is the one written molecule, though some would condense or form dimers, as those of Al and Ga do strongly. Plane-wave PAW DFT, with no zero-point terms. Learned potentials proposed the structures, r²SCAN+rVV10 converged them, and any other method is a single point on those. RPBE has no dispersion term, so can put a state that dispersion binds, as it does a large adsorbed molecule, far too high. This sort of step hasn't been checked against measurements on surfaces. With two or more ligands on the atom, one search alone can miss a far lower form. "], "members": [{"member": "1", "note": "[surface] + NH₃ → [vacancy] + LaCl₃(NH₃).", "r²SCAN+rVV10": 3.67, "HSE06-D3(BJ)": 3.83, "rev-vdW-DF2": 3.31, "RPBE": 1.24, "ωB97M-V": 4.14}, {"member": "2", "note": "[surface] + 2 NH₃ → [vacancy] + LaCl₃(NH₃)₂.", "r²SCAN+rVV10": 2.63, "HSE06-D3(BJ)": 2.8, "rev-vdW-DF2": 2.34, "RPBE": 0.46, "ωB97M-V": 3.07}], "agreement": {"margin": 0.03, "all methods but RPBE": {"on_each_member's_sign": {"agree": 2, "disagree": 0}, "on_each_pair's_order": {"agree": 1, "disagree": 0}}, "all methods": {"on_each_member's_sign": {"agree": 2, "disagree": 0}, "on_each_pair's_order": {"agree": 1, "disagree": 0}}, "HSE06-D3(BJ) against r²SCAN+rVV10": {"on_each_member's_sign": {"agree": 2, "disagree": 0}, "on_each_pair's_order": {"agree": 1, "disagree": 0}, "mean_difference": 0.165, "mean_absolute_difference_as_percent_of_the_mean_size": 5.2, "mean_absolute_difference_in_changes_between_members_as_percent_of_their_mean_size": 1.0}, "rev-vdW-DF2 against r²SCAN+rVV10": {"on_each_member's_sign": {"agree": 2, "disagree": 0}, "on_each_pair's_order": {"agree": 1, "disagree": 0}, "mean_difference": -0.325, "mean_absolute_difference_as_percent_of_the_mean_size": 10.3, "mean_absolute_difference_in_changes_between_members_as_percent_of_their_mean_size": 6.7}, "ωB97M-V against r²SCAN+rVV10": {"on_each_member's_sign": {"agree": 2, "disagree": 0}, "on_each_pair's_order": {"agree": 1, "disagree": 0}, "mean_difference": 0.455, "mean_absolute_difference_as_percent_of_the_mean_size": 14.4, "mean_absolute_difference_in_changes_between_members_as_percent_of_their_mean_size": 2.9}, "RPBE against r²SCAN+rVV10": {"on_each_member's_sign": {"agree": 2, "disagree": 0}, "on_each_pair's_order": {"agree": 1, "disagree": 0}, "mean_difference": -2.3, "mean_absolute_difference_as_percent_of_the_mean_size": 73.0, "mean_absolute_difference_in_changes_between_members_as_percent_of_their_mean_size": 25.0}}}, {"quantity": "the energy of the whole removal from the bulk crystal, in eV", "methods_and_checks": ["A model of a step in thermal atomic layer etching. Materials and reagents are varied systematically, so this pair needn't be a known or workable etch. Each value is the energy of its equation's right side less the left, so a large positive one is a very unfavourable step. What isn't in square brackets is a gas. Each gas is the one written molecule, though some would condense or form dimers, as those of Al and Ga do strongly. Plane-wave PAW DFT, with no zero-point terms. Learned potentials proposed the structures, r²SCAN+rVV10 converged them, and any other method is a single point on those. RPBE has no dispersion term, so can put a state that dispersion binds, as it does a large adsorbed molecule, far too high. This sort of step hasn't been checked against measurements on surfaces. With two or more ligands on the atom, one search alone can miss a far lower form. "], "members": [{"member": "1", "note": "[La's share of the crystal] + NH₃ → LaCl₃(NH₃).", "r²SCAN+rVV10": 2.23, "HSE06-D3(BJ)": 2.39, "rev-vdW-DF2": 1.99, "RPBE": 0.53, "ωB97M-V": 2.5}, {"member": "2", "note": "[La's share of the crystal] + 2 NH₃ → LaCl₃(NH₃)₂.", "r²SCAN+rVV10": 1.19, "HSE06-D3(BJ)": 1.35, "rev-vdW-DF2": 1.02, "RPBE": -0.25, "ωB97M-V": 1.43}], "agreement": {"margin": 0.03, "all methods but RPBE": {"on_each_member's_sign": {"agree": 2, "disagree": 0}, "on_each_pair's_order": {"agree": 1, "disagree": 0}}, "all methods": {"on_each_member's_sign": {"agree": 1, "disagree": 1}, "on_each_pair's_order": {"agree": 1, "disagree": 0}}, "HSE06-D3(BJ) against r²SCAN+rVV10": {"on_each_member's_sign": {"agree": 2, "disagree": 0}, "on_each_pair's_order": {"agree": 1, "disagree": 0}, "mean_difference": 0.16, "mean_absolute_difference_as_percent_of_the_mean_size": 9.4, "mean_absolute_difference_in_changes_between_members_as_percent_of_their_mean_size": 0.0}, "rev-vdW-DF2 against r²SCAN+rVV10": {"on_each_member's_sign": {"agree": 2, "disagree": 0}, "on_each_pair's_order": {"agree": 1, "disagree": 0}, "mean_difference": -0.205, "mean_absolute_difference_as_percent_of_the_mean_size": 12.0, "mean_absolute_difference_in_changes_between_members_as_percent_of_their_mean_size": 6.7}, "ωB97M-V against r²SCAN+rVV10": {"on_each_member's_sign": {"agree": 2, "disagree": 0}, "on_each_pair's_order": {"agree": 1, "disagree": 0}, "mean_difference": 0.255, "mean_absolute_difference_as_percent_of_the_mean_size": 14.9, "mean_absolute_difference_in_changes_between_members_as_percent_of_their_mean_size": 2.9}, "RPBE against r²SCAN+rVV10": {"on_each_member's_sign": {"agree": 1, "disagree": 1}, "on_each_pair's_order": {"agree": 1, "disagree": 0}, "mean_difference": -1.57, "mean_absolute_difference_as_percent_of_the_mean_size": 91.8, "mean_absolute_difference_in_changes_between_members_as_percent_of_their_mean_size": 25.0}}}]}